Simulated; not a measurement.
{"formula": "La5Gd3O12", "space_group": "P1", "property": "refractive index and optical absorption", "method": {"name": "r²SCAN by independent particles, moved to HSE06's gap, without excitons, local fields, phonons or spin–orbit coupling", "program": "dft", "known_error": "We have no test on magnets, and in our tests on 54 other crystals with direct gaps over 1.2 eV, it missed the refractive index measured below the gap by 3% on average."}, "notes": ["In a magnet one shift for all transitions is crude, and those within an ion's own shell, which colour many such crystals, are missing. r²SCAN misplaces the f levels of La and Gd, so the transitions from or to them are unreliable.", "The remaining notes are on the crystal's structure and ground state.", "The gap in r²SCAN is typically 20 to 30% too narrow, by our tests.", "r²SCAN can choose the wrong magnetic order, or give one to a crystal that really has none."], "caution": "The crystal's structure or ground state is in some doubt; see the notes after the results.", "values": {"refractive_index_at_long_wavelengths": 1.95, "electronic_permittivity": 3.81, "refractive_index_at_589_nm": 1.99, "birefringence_at_long_wavelengths": 0.003, "birefringence_at_589_nm": 0.004, "abbe_number": 38, "onset_of_direct_absorption_at_1_per_μm_eV": 5.27, "onset_above_band_gap_eV": 0.19, "onset_of_direct_absorption_at_10_per_μm_eV": 5.77, "direct_absorption_at_589_nm_per_μm": 0, "efficiency_of_an_ideal_solar_cell_0.5_μm_thick_by_direct_absorption_percent": 0.0}, "structure": {"cell": {"a": 9.636, "b": 9.663, "c": 9.665, "alpha": 109.42, "beta": 109.34, "gamma": 109.43}, "sites": [["La", "1a", 0, 0, 0], ["La", "1a", 0.0011, 0.5035, 0.5103], ["La", "1a", 0.2249, 0.7523, 0.9771], ["La", "1a", 0.2512, 0.47, 0.2298], ["La", "1a", 0.4983, 0.4943, 0.0012], ["La", "1a", 0.5083, 0.0131, 0.5176], ["La", "1a", 0.7235, 0.7509, 0.4815], ["La", "1a", 0.7535, 0.0331, 0.2878], ["La", "1a", 0.7743, 0.25, 0.0316], ["La", "1a", 0.9771, 0.7293, 0.2574], ["Gd", "1a", 0.0337, 0.2824, 0.7562], ["Gd", "1a", 0.253, 0.9751, 0.7284], ["Gd", "1a", 0.2839, 0.2553, 0.5397], ["Gd", "1a", 0.4691, 0.221, 0.2594], ["Gd", "1a", 0.5277, 0.7785, 0.7553], ["Gd", "1a", 0.7481, 0.531, 0.7828], ["O", "1a", 0.0074, 0.7678, 0.036], ["O", "1a", 0.0354, 0.5123, 0.275], ["O", "1a", 0.038, 0.2647, 0.5016], ["O", "1a", 0.2299, 0.2359, 0.2793], ["O", "1a", 0.2362, 0.9858, 0.4755], ["O", "1a", 0.2543, 0.0233, 0.9809], ["O", "1a", 0.2531, 0.2258, 0.7697], ["O", "1a", 0.2676, 0.5336, 0.0121], ["O", "1a", 0.2748, 0.7352, 0.7477], ["O", "1a", 0.4633, 0.7354, 0.4875], ["O", "1a", 0.4729, 0.9697, 0.2443], ["O", "1a", 0.4844, 0.5283, 0.7579], ["O", "1a", 0.5117, 0.4659, 0.2493], ["O", "1a", 0.5194, 0.0343, 0.7762], ["O", "1a", 0.5408, 0.2814, 0.5357], ["O", "1a", 0.7252, 0.2722, 0.267], ["O", "1a", 0.7308, 0.4627, 0.9826], ["O", "1a", 0.7402, 0.767, 0.2363], ["O", "1a", 0.75, 0.9827, 0.0246], ["O", "1a", 0.7629, 0.7518, 0.7376], ["O", "1a", 0.78, 0.0372, 0.5543], ["O", "1a", 0.9544, 0.4812, 0.7371], ["O", "1a", 0.9855, 0.7556, 0.5299], ["O", "1a", 0.9888, 0.2316, 0.9602]], "relaxed_in": "r²SCAN", "starting_structure": "a guess, made by putting other elements into another crystal's structure, and relaxing or resizing it with learned potentials"}, "ground_state": {"method": "r²SCAN", "program": "dft", "energy_above_hull_meV_per_atom": 14, "magnetic_order": "ferrimagnetic", "kind_of_order_is_decided_in_this_method": false}, "notes_on_the_results": {"notes": ["Every transition is moved up by 1.09 eV, which makes the least direct gap 5.15 eV, as in HSE06. The band gap in HSE06 is 5.08 eV, and without a phonon or the flip of a spin nothing is absorbed between the two.", "The transition across r²SCAN's least direct gap, at Γ, is allowed: its Kane energy 2|p|²/m is 1.13 eV, as a mean over polarisations. That is summed over the 4 transitions within about 0.03 eV of the lowest.", "Some polarisation reaches 1 per μm at 5.23 eV, and at 5.32 eV all of them do, a spread of 0.09 eV. The first polarisation lies at 26° from a and the last at 43° from c, 82° apart.", "Up to 12 eV, the mean ε₂, smoothed, has peaks of 5.0 at 7.5 eV and 5.4 at 10.6 eV.", "The onsets share the error of HSE06's gap. In our tests on crystals other than halides to which it gave 4 to 6 eV, HSE06 missed 14 measured band gaps by 0.4 eV on average, nearly always too narrow, and 28 edges of absorption by as much, either way.", "The remaining notes are on the crystal's structure and ground state.", "The magnetic order is undecided, since the lowest states are too close to rank with confidence.", "The gap depends on the order: in r²SCAN and on the same k-points, another state, with opposed spins and no net moment, has a gap that is 0.06 eV wider."]}, "run_times": {"this_property": ["HSE06 single point with band energies (40 atoms, 8 k-points, bands at 6 k-points, spin-polarised): 3.5 min on 32 vCPUs (AMD EPYC).", "r²SCAN single point with independent-particle optics, 2 runs (40 atoms, 4×4×4 k-mesh, spin-polarised): 14 min (1 k-point for the optics, 268 empty bands) and 94 min (330 empty bands) on 16 vCPUs (AMD EPYC).", "Together these used 31 vCPU-hours."]}}